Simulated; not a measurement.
{"formula": "Sr4Au9Ga13", "space_group": "P-6m2", "property": "orbital make-up of the electronic states", "method": {"name": "r²SCAN, with Löwdin's projections of the states", "program": "our DFT code", "known_error": "In our tests on 61 crystals, our DFT code and VASP agreed within 0.05 eV on a centre and 1 point on a share nine times in ten, but another choice of orbitals often changes a share by 10 to 60% of itself, and typically moves a centre by 0.1 eV, or by 0.3 for an early metal's d and 0.7 for a metal's p."}, "notes": ["Our DFT code projects the states on free atoms' orbitals, made orthogonal by Löwdin's method, and our own script averages over energy, so counts and shares are approximate.", "A shell's centre is the mean energy of the middle 80% of its filled states, over all its element's atoms, and its marks are the means around their 10% and 90% points. Its count includes its share of the bonds, so a formally empty shell has one too.", "Energies are from the Fermi level, and states are counted down to −12 eV, or −17 for Ga 4s and Ga 4p. A shell may have gaps between its marks, so its centre is a mean and needn't be a level. Weight in a distant band can pull a mark far out, and the centre too.", "Densities of states are of both spins, and are converged to about 5%, except beside narrow peaks and in dips. Those at the Fermi level are averaged over about 0.1 eV, so beside a steep edge they take in its tail.", "The rest of the states lies in shells that aren't named, such as most elements' outer s, or in no orbital, as between the atoms. Most metals' empty p shells aren't projected on, so their neighbours' counts and shares take in part of that weight.", "The empty d shell of Sr is projected on for the shares, and not for the counts.", "The d shell of Sr is wide enough to take in part of the neighbours' states, so its weight at the Fermi level can be too high.", "These states are calculated without spin–orbit coupling, which would split Au 5d."], "values": {"filled_shells": {"Au 5d": {"electrons_per_atom": 9.6, "centre_eV": -5.27, "lower_mark_eV": -6.5, "upper_mark_eV": -3.9}, "Ga 4s": {"electrons_per_atom": 1.3, "centre_eV": -6.22, "lower_mark_eV": -9.6, "upper_mark_eV": -1.4}, "Ga 4p": {"electrons_per_atom": 2.3, "centre_eV": -3.49, "lower_mark_eV": -7.9, "upper_mark_eV": -0.5}}, "states_at_the_fermi_level_per_eV_per_atom": 0.36, "mean_states_per_eV_per_atom_in_ranges_from_the_fermi_level": {"−1.5 to 0 eV": 0.38, "−0.3 to 0 eV": 0.39, "0 to 0.3 eV": 0.33, "0 to 1.5 eV": 0.31}, "shares_at_the_fermi_level_percent": {"Ga 4p": 54, "Sr 4d": 16, "Ga 4s": 11, "Au 5d": 10, "the rest": 9}, "states_at_the_fermi_level_per_eV_per_atom_of_its_element": {"Sr 4d": 0.37, "Au 5d": 0.098, "Ga 4s": 0.08, "Ga 4p": 0.38}}, "structure": {"cell": {"a": 11.887, "c": 4.316}, "sites": [["Sr", "1a", 0, 0, 0], ["Sr", "3k", 0.462, 0.538, 0.5], ["Au", "3j", 0.2098, 0.7902, 0], ["Au", "3j", 0.5808, 0.4192, 0], ["Au", "3k", 0.8749, 0.1251, 0.5], ["Ga", "1c", "1/3", "2/3", 0], ["Ga", "3k", 0.1329, 0.8671, 0.5], ["Ga", "3k", 0.7463, 0.2537, 0.5], ["Ga", "6l", 0.323, 0.0435, 0]], "relaxed_in": "r²SCAN", "starting_structure": "a guess, made by putting other elements into another crystal's structure, and relaxing or resizing it with learned potentials"}, "ground_state": {"method": "r²SCAN", "program": "our DFT code", "energy_above_hull_meV_per_atom": 6, "magnetic_order": "none"}, "notes_on_the_results": {"notes": ["Within 1.5 eV of the Fermi level the density of states, per eV and atom and averaged over about 0.1 eV, is highest (0.43) at −0.30 eV. Within 1.5 eV of the Fermi level it is lowest (0.23) at the upper end of that range."]}, "run_times": {"this_property": ["Our DFT code, r²SCAN single point with density of states, 2 runs (26 atoms, 128 k-points, 735-point k-mesh for the density of states): 2.9 to 4.5 min each on 16 vCPUs (Intel Xeon).", "Of these, the runs added for the analysis of the shells (methods run: r²SCAN) used 46 vCPU-minutes.", "Of these, the runs added for the analysis of the Fermi level (methods run: r²SCAN) used 71 vCPU-minutes.", "A calculation may also rest on runs that weren't added for it."]}}